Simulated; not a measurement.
{"material": "P2/c InTaO₄(010) on R-3m Sb₂Te₂Se(0001)", "family": "junctions of semiconductors and insulators", "design": {"substrate": "Sb2Te2Se", "film": "InTaO4", "fit": 1}, "method": "One abrupt interface between two stoichiometric slabs in vacuum, at 0 K, with the film strained to the substrate. Indices are on the axes of each space group's standard setting. Each crystal was relaxed beforehand in r²SCAN+rVV10 in VASP. The learned potential PET-MAD ranked its faces and endings, and with D3 chose the arrangement, and but for magnetic metals and some other magnets set the film's thinning and inner displacements and each slab's far face, which DFT holds as they are. r²SCAN+rVV10 in our DFT code (PAW, 480 eV, dipole correction) relaxed up to 6 Å on each side of the interface, and the same atoms of each slab alone, for up to three pairs of endings. The values are those of the pair with the highest work of separation less the cost of its two cuts, which is the potential's less what the bare slabs gain in DFT. Band edges are those of the unstrained bulk crystals in HSE06, plus any spin–orbit shift, lined up by the atoms' potentials in each slab's middle, and followed to the interface along any field there. The spin–orbit shifts of Sb₂Te₂Se are HSE06's own, on that build. They're how far the whole zone's edges move, against the mean potential, when the coupling is turned on. The spin–orbit shifts of InTaO₄ are from r²SCAN in VASP.", "check_against_measurements": {"summary": "The valence offsets were compared with published measurements on 103 pairs, whatever face was measured, and the conduction offsets on 40, many of them derived from measured gaps. They were 0.91 and 0.93 eV off (root mean square). Half of the valence offsets were within 0.38 eV, but 19 missed by over 1 eV, and the worst by 3.9 eV. Sorted afterwards, those with a face that is said to be made neutral by a partly filled plane, or with a warning of a field, did no better than predicting no change, and those with a gap of over 6 eV were about 1.2 eV off. The work and the dipole are unchecked. About a fifth of the library was added after this comparison: most of its magnets, ordered alloys and semimetals, every crystal of over 24 atoms, and those with Pr, Nd or a noble gas.", "properties": {"valence offset": {"bar": "missed, with a mean error in a change of 0.92 eV, against a bar of 0.35 and 1.76 for predicting no change", "least_change_taken_as_resolved": "0.95 eV"}, "conduction offset": {"bar": "missed, with a mean error in a change of 0.70 eV, against a bar of 0.35 and 1.42 for predicting no change", "least_change_taken_as_resolved": "0.95 eV"}}}, "known_limit": "Our DFT code often warns that a k-mesh, which is shifted off Γ, lacks the crystal's symmetry. For 107 bulk crystals with that warning, the HSE06 gaps were within 0.1 eV of VASP's. Its effect on the slabs is untested.", "warnings": ["Nothing tests how far the two crystals would react in time, or whether this interface could be grown. Other faces, endings or oxygen contents can give very different values."], "caution": "Some of these results are doubtful; see the notes after them.", "substrate": {"formula": "Sb2Te2Se", "space_group": "R-3m", "lattice_lengths_A": [4.199, 4.199, 30.421], "face": "(0001)", "cells_in_the_ending": 1, "outer_planes_before_relaxing": "Te, Sb at 1.7 Å", "on_the_relaxed_bare_face": "each element's outermost atom lies at a depth of 0.0 Å for Te, 1.7 Å for Sb and 3.5 Å for Se", "hse06_gap_eV": null, "r2scan_rvv10_gap_without_spin_orbit_coupling_eV": 0.17, "spin_orbit_coupling_included": true, "bare_ionisation_energy_eV": null, "bare_electron_affinity_eV": null}, "film": {"formula": "InTaO4", "space_group": "P2/c", "lattice_lengths_A": [4.837, 5.782, 5.162], "face": "(010)", "cells_in_the_ending": 1, "outer_planes_before_relaxing": "O₂, In at 0.3 Å, Ta at 1.2 Å, O₂ at 1.6 Å", "on_the_relaxed_bare_face": "each element's outermost atom lies at a depth of 0.0 Å for O, 0.6 Å for In and 1.1 Å for Ta", "note": "The lattice lengths are the unstrained crystal's, and the bare levels the strained film's.", "hse06_gap_eV": 5.32, "r2scan_rvv10_gap_without_spin_orbit_coupling_eV": 4.31, "spin_orbit_coupling_included": true, "bare_ionisation_energy_eV": 8.26, "bare_electron_affinity_eV": 2.94}, "fit": "3 cells of InTaO₄(010) on 5 of Sb₂Te₂Se(0001), with [10-1] along [10-10], in 76.3 Å² and 219 atoms; the film is strained by +4.4% and −2.4% in the plane and −1.3% along its normal", "values": {"valence_offset_eV": null, "conduction_offset_eV": null, "work_of_separation_J_per_m2": 0.39, "shortest_distance_across_A": 3.08, "interface_dipole_eV": 0.38, "alignment": null}, "standard_errors": {}, "definitions": {"valence_offset_eV": "The film's valence edge less the substrate's.", "conduction_offset_eV": "The film's conduction edge less the substrate's.", "work_of_separation_J_per_m2": "The energy to part the interface into two relaxed slabs, with the film still strained.", "shortest_distance_across_A": "The shortest distance between an atom of the substrate and one of the film.", "interface_dipole_eV": "How far joining raises the film's levels against the substrate's, from where a common vacuum level puts them."}, "search": ["the learned potential PET-MAD, with D3's dispersion, relaxed 32 placings, and has a work of separation of 0.36 J/m² for this one", "Sb₂Te₂Se ends, before relaxing and in one cell of its face, in Te, Sb at 1.7 Å", "InTaO₄ ends, before relaxing and in one cell of its face, in O₂, In at 0.3 Å, Ta at 1.2 Å, O₂ at 1.6 Å"], "other_endings": [], "bonding": "shortest distance across 3.08 Å (O–Te, the film's atom first); contacts within 1.17 times their covalent radii and 0.7 Å of both atoms' shortest: none", "structure": {"cell_A": [[0.0, 7.273, 0.0], [-10.498, -3.637, 0.0], [0.0, 0.0, 64.8]], "symbols": "Te Sb Se Sb Te Te Sb Se Sb Te Te Sb Se Sb Te Te Sb Se Sb Te Te Sb Se Sb Te Te Sb Se Sb Te Te Sb Se Sb Te Te Sb Se Sb Te Te Sb Se Sb Te Te Sb Se Sb Te Te Sb Se Sb Te Te Sb Se Sb Te Te Sb Se Sb Te Te Sb Se Sb Te Te Sb Se Sb Te O O In Ta O O O O Ta In O O O O In Ta O O O O Ta In O O O O In Ta O O O O Ta In O O O O In Ta O O O O Ta In O O O O In Ta O O O O Ta In O O O O In Ta O O O O Ta In O O O O In Ta O O O O Ta In O O O O In Ta O O O O Ta In O O O O In Ta O O O O Ta In O O O O In Ta O O O O Ta In O O O O In Ta O O O O Ta In O O O O In Ta O O O O Ta In O O", "substrate_atoms": 75, "positions_from_the_learned_potential_A": [[-6.29, 3.64, 6.72], [-6.29, 1.21, 8.44], [-8.39, 2.43, 10.24], [-6.3, 3.64, 12.03], [-6.3, 1.21, 13.77], [-8.4, 2.42, 16.87], [-8.4, 0.0, 18.61], [-6.3, 1.21, 20.39], [-8.4, 2.42, 22.17], [-8.4, 0.0, 23.91], [-6.3, 1.21, 27.01], [-8.4, 2.42, 28.75], [-8.4, 0.01, 30.51], [-6.28, 1.18, 32.3], [-8.44, 2.46, 34.06], [-2.09, 3.64, 6.72], [-2.1, 1.21, 8.44], [-4.19, 2.43, 10.24], [-2.1, 3.64, 12.03], [-2.1, 1.21, 13.77], [-4.2, 2.42, 16.87], [-4.2, 0.0, 18.61], [-2.1, 1.21, 20.39], [-4.2, 2.42, 22.17], [-4.2, 0.0, 23.91], [-2.1, 1.21, 27.01], [-4.2, 2.42, 28.75], [-4.22, 0.04, 30.54], [-2.12, 1.21, 32.33], [-4.21, 2.42, 33.99], [-4.19, -0.0, 6.72], [-4.2, 4.85, 8.44], [-6.29, -1.21, 10.24], [-4.2, -0.0, 12.03], [-4.2, 4.85, 13.77], [-6.3, -1.21, 16.87], [-6.3, 3.64, 18.61], [-4.2, 4.85, 20.39], [-6.3, -1.21, 22.17], [-6.3, 3.64, 23.91], [-4.2, 4.85, 27.01], [-6.3, -1.21, 28.75], [-6.31, 3.64, 30.48], [-4.2, 4.83, 32.35], [-6.26, -1.17, 34.04], [-8.39, -0.0, 6.72], [-8.39, -2.42, 8.44], [-10.49, -1.21, 10.24], [-8.4, -0.0, 12.03], [-8.4, -2.42, 13.77], [-0.0, 2.42, 16.87], [-10.5, 3.64, 18.61], [-8.4, -2.42, 20.39], [-0.0, 2.42, 22.17], [-10.5, -3.64, 23.91], [-8.4, -2.42, 27.01], [-10.5, -1.21, 28.75], [-10.47, 3.64, 30.56], [-8.44, -2.45, 32.33], [-10.49, -1.25, 34.04], [-10.49, 3.64, 6.72], [-10.49, 1.21, 8.44], [-2.09, 6.06, 10.24], [-0.0, 7.27, 12.03], [-10.5, 1.21, 13.77], [-2.1, 6.06, 16.87], [-2.1, 3.64, 18.61], [-10.5, 1.21, 20.39], [-2.1, 6.06, 22.17], [-2.1, 3.64, 23.91], [-0.0, 4.85, 27.01], [-2.1, 6.06, 28.75], [-2.09, 3.58, 30.56], [-0.0, 4.84, 32.39], [-2.14, 5.98, 34.07], [-2.56, 5.83, 58.08], [-5.59, -1.1, 58.08], [-0.58, 6.0, 57.48], [-4.08, -1.27, 56.99], [-0.88, 0.49, 56.46], [-3.77, 0.6, 56.46], [-5.49, -1.2, 55.32], [-2.66, 5.93, 55.32], [-2.32, 0.54, 54.85], [-2.32, 4.18, 54.13], [-3.76, 0.93, 53.7], [-0.88, 0.15, 53.7], [-2.63, 5.6, 52.4], [-5.51, -0.88, 52.4], [-0.57, 6.0, 52.0], [-4.07, -1.27, 51.23], [-0.93, 0.46, 50.79], [-3.72, 0.63, 50.79], [-5.47, -1.19, 49.64], [-2.68, 5.92, 49.63], [-2.32, 0.54, 49.19], [-2.32, 4.18, 48.42], [-3.76, 0.94, 48.02], [-0.88, 0.15, 48.02], [-2.63, 5.6, 46.69], [-5.51, -0.88, 46.7], [-0.57, 6.0, 46.3], [-4.07, -1.27, 45.53], [-0.93, 0.46, 45.09], [-3.72, 0.63, 45.08], [-5.47, -1.19, 43.93], [-2.68, 5.92, 43.93], [-2.32, 0.54, 43.49], [-2.32, 4.18, 42.72], [-3.76, 0.94, 42.32], [-0.88, 0.15, 42.32], [-2.63, 5.61, 41.01], [-5.51, -0.88, 41.01], [-0.57, 6.0, 40.61], [-4.07, -1.27, 39.87], [-0.93, 0.48, 39.4], [-3.73, 0.62, 39.4], [-5.52, -1.21, 38.27], [-2.64, 5.94, 38.26], [-2.33, 0.56, 37.76], [-2.32, 4.21, 37.2], [-3.83, 0.72, 36.63], [-0.83, 0.35, 36.64], [-9.56, -1.45, 58.08], [-2.09, 2.54, 58.08], [-7.57, -1.28, 57.48], [-0.58, 2.36, 56.99], [-7.88, 0.49, 56.46], [-0.27, 4.24, 56.46], [-1.99, 2.43, 55.32], [-9.66, -1.35, 55.32], [-9.32, 0.54, 54.85], [-9.32, -3.1, 54.13], [-0.26, 4.57, 53.7], [-7.88, 0.15, 53.7], [-9.63, -1.67, 52.4], [-2.01, 2.76, 52.4], [-7.57, -1.28, 52.0], [-0.57, 2.36, 51.23], [-7.92, 0.46, 50.79], [-0.22, 4.26, 50.79], [-1.97, 2.45, 49.64], [-9.68, -1.36, 49.63], [-9.32, 0.54, 49.19], [-9.32, -3.1, 48.42], [-0.26, 4.57, 48.02], [-7.88, 0.15, 48.02], [-9.63, -1.67, 46.69], [-2.01, 2.76, 46.7], [-7.57, -1.28, 46.3], [-0.57, 2.36, 45.53], [-7.92, 0.46, 45.09], [-0.22, 4.26, 45.08], [-1.97, 2.45, 43.93], [-9.68, -1.36, 43.93], [-9.32, 0.54, 43.49], [-9.32, -3.1, 42.72], [-0.26, 4.57, 42.32], [-7.88, 0.15, 42.32], [-9.63, -1.67, 41.0], [-2.01, 2.75, 41.0], [-7.57, -1.28, 40.61], [-0.57, 2.36, 39.86], [-7.92, 0.46, 39.39], [-0.23, 4.26, 39.39], [-2.02, 2.45, 38.23], [-9.65, -1.35, 38.23], [-9.33, 0.54, 37.76], [-9.32, -3.1, 37.18], [-0.32, 4.39, 36.62], [-7.84, 0.35, 36.62], [-6.06, 2.19, 58.08], [-9.09, 2.54, 58.08], [-4.08, 2.36, 57.48], [-7.57, 2.36, 56.99], [-4.38, 4.12, 56.46], [-7.27, 4.24, 56.46], [-8.99, 2.43, 55.32], [-6.16, 2.29, 55.32], [-5.82, 4.18, 54.85], [-5.82, 0.54, 54.13], [-7.26, 4.57, 53.7], [-4.38, 3.79, 53.7], [-6.13, 1.96, 52.4], [-9.01, 2.76, 52.4], [-4.07, 2.36, 52.0], [-7.57, 2.36, 51.23], [-4.42, 4.1, 50.79], [-7.22, 4.26, 50.79], [-8.97, 2.45, 49.64], [-6.18, 2.28, 49.63], [-5.82, 4.18, 49.19], [-5.82, 0.54, 48.42], [-7.26, 4.57, 48.02], [-4.38, 3.79, 48.02], [-6.13, 1.96, 46.69], [-9.01, 2.76, 46.7], [-4.07, 2.36, 46.3], [-7.57, 2.36, 45.53], [-4.42, 4.1, 45.09], [-7.22, 4.26, 45.08], [-8.97, 2.45, 43.93], [-6.18, 2.28, 43.93], [-5.82, 4.18, 43.49], [-5.82, 0.54, 42.72], [-7.26, 4.57, 42.32], [-4.38, 3.79, 42.32], [-6.13, 1.97, 41.0], [-9.01, 2.75, 41.0], [-4.07, 2.36, 40.61], [-7.57, 2.36, 39.86], [-4.42, 4.11, 39.41], [-7.23, 4.25, 39.4], [-9.0, 2.43, 38.24], [-6.14, 2.28, 38.23], [-5.83, 4.18, 37.77], [-5.84, 0.52, 37.19], [-7.32, 4.39, 36.64], [-4.32, 4.02, 36.65]], "relaxed_positions_A": [[-6.29, 3.64, 6.72], [-6.29, 1.21, 8.44], [-8.39, 2.43, 10.24], [-6.3, 3.64, 12.03], [-6.3, 1.21, 13.77], [-8.4, 2.42, 16.87], [-8.4, 0.0, 18.61], [-6.3, 1.21, 20.39], [-8.4, 2.42, 22.17], [-8.4, 0.0, 23.91], [-6.3, 1.21, 27.01], [-8.4, 2.42, 28.75], [-8.4, -0.01, 30.52], [-6.26, 1.17, 32.28], [-8.43, 2.45, 34.09], [-2.09, 3.64, 6.72], [-2.1, 1.21, 8.44], [-4.19, 2.43, 10.24], [-2.1, 3.64, 12.03], [-2.1, 1.21, 13.77], [-4.2, 2.42, 16.87], [-4.2, 0.0, 18.61], [-2.1, 1.21, 20.39], [-4.2, 2.42, 22.17], [-4.2, 0.0, 23.91], [-2.1, 1.21, 27.01], [-4.2, 2.42, 28.75], [-4.22, 0.04, 30.56], [-2.11, 1.22, 32.3], [-4.2, 2.41, 34.01], [-4.19, -0.0, 6.72], [-4.2, 4.85, 8.44], [-6.29, -1.21, 10.24], [-4.2, 0.0, 12.03], [-4.2, 4.85, 13.77], [-6.3, -1.21, 16.87], [-6.3, 3.64, 18.61], [-4.2, 4.85, 20.39], [-6.3, -1.21, 22.17], [-6.3, 3.64, 23.91], [-4.2, 4.85, 27.01], [-6.3, -1.21, 28.75], [-6.31, 3.62, 30.49], [-4.2, 4.83, 32.37], [-6.25, -1.18, 34.06], [-8.39, -0.0, 6.72], [-8.39, -2.42, 8.44], [-10.49, -1.21, 10.24], [-8.4, 0.0, 12.03], [-8.4, -2.42, 13.77], [0.0, 2.42, 16.87], [-10.5, 3.64, 18.61], [-8.4, -2.42, 20.39], [0.0, 2.42, 22.17], [-10.5, -3.64, 23.91], [-8.4, -2.42, 27.01], [-10.5, -1.21, 28.75], [-10.47, 3.64, 30.57], [-8.43, -2.47, 32.32], [-10.48, -1.26, 34.07], [-10.49, 3.64, 6.72], [-10.49, 1.21, 8.44], [-2.09, 6.06, 10.24], [0.0, 7.27, 12.03], [-10.5, 1.21, 13.77], [-2.1, 6.06, 16.87], [-2.1, 3.64, 18.61], [-10.5, 1.21, 20.39], [-2.1, 6.06, 22.17], [-2.1, 3.64, 23.91], [0.0, 4.85, 27.01], [-2.1, 6.06, 28.75], [-2.08, 3.58, 30.56], [0.01, 4.83, 32.42], [-2.14, 5.98, 34.09], [-2.56, 5.83, 58.08], [-5.59, -1.1, 58.08], [-0.57, 6.0, 57.47], [-4.07, -1.27, 56.99], [-0.88, 0.49, 56.45], [-3.76, 0.6, 56.45], [-5.48, -1.2, 55.32], [-2.65, 5.93, 55.31], [-2.32, 0.55, 54.84], [-2.32, 4.18, 54.13], [-3.76, 0.93, 53.7], [-0.87, 0.16, 53.7], [-2.62, 5.6, 52.39], [-5.51, -0.88, 52.4], [-0.57, 6.0, 51.99], [-4.07, -1.27, 51.23], [-0.92, 0.46, 50.78], [-3.71, 0.63, 50.78], [-5.47, -1.19, 49.63], [-2.67, 5.92, 49.62], [-2.32, 0.55, 49.18], [-2.32, 4.18, 48.42], [-3.76, 0.94, 48.02], [-0.88, 0.15, 48.02], [-2.62, 5.6, 46.69], [-5.51, -0.88, 46.69], [-0.57, 6.0, 46.29], [-4.07, -1.27, 45.52], [-0.92, 0.46, 45.08], [-3.71, 0.63, 45.08], [-5.47, -1.19, 43.93], [-2.67, 5.92, 43.92], [-2.32, 0.55, 43.48], [-2.32, 4.18, 42.71], [-3.76, 0.94, 42.31], [-0.88, 0.15, 42.31], [-2.62, 5.61, 41.01], [-5.51, -0.88, 41.01], [-0.57, 6.0, 40.58], [-4.07, -1.27, 39.86], [-0.92, 0.48, 39.39], [-3.72, 0.62, 39.39], [-5.51, -1.2, 38.27], [-2.62, 5.94, 38.27], [-2.32, 0.55, 37.74], [-2.31, 4.22, 37.16], [-3.82, 0.71, 36.63], [-0.83, 0.33, 36.62], [-9.55, -1.44, 58.08], [-2.09, 2.54, 58.08], [-7.57, -1.27, 57.47], [-0.57, 2.37, 56.99], [-7.88, 0.49, 56.45], [-0.26, 4.24, 56.45], [-1.98, 2.44, 55.32], [-9.65, -1.34, 55.31], [-9.32, 0.55, 54.84], [-9.31, -3.09, 54.13], [-0.26, 4.57, 53.7], [-7.87, 0.16, 53.7], [-9.62, -1.67, 52.39], [-2.01, 2.76, 52.4], [-7.56, -1.27, 51.99], [-0.57, 2.37, 51.23], [-7.92, 0.46, 50.78], [-0.22, 4.27, 50.78], [-1.97, 2.45, 49.63], [-9.67, -1.35, 49.62], [-9.31, 0.55, 49.18], [-9.31, -3.09, 48.42], [-0.26, 4.58, 48.02], [-7.87, 0.15, 48.02], [-9.62, -1.67, 46.69], [-2.01, 2.76, 46.69], [-7.56, -1.27, 46.29], [-0.57, 2.37, 45.52], [-7.92, 0.46, 45.08], [-0.22, 4.27, 45.08], [-1.97, 2.45, 43.93], [-9.67, -1.35, 43.92], [-9.31, 0.55, 43.48], [-9.31, -3.09, 42.71], [-0.26, 4.58, 42.31], [-7.87, 0.15, 42.31], [-9.62, -1.66, 41.0], [-2.01, 2.76, 41.0], [-7.56, -1.27, 40.58], [-0.56, 2.37, 39.84], [-7.91, 0.47, 39.38], [-0.22, 4.26, 39.38], [-2.01, 2.45, 38.22], [-9.63, -1.35, 38.23], [-9.32, 0.54, 37.73], [-9.32, -3.1, 37.13], [-0.31, 4.39, 36.62], [-7.83, 0.35, 36.61], [-6.05, 2.19, 58.08], [-9.09, 2.54, 58.08], [-4.07, 2.36, 57.47], [-7.57, 2.37, 56.99], [-4.38, 4.12, 56.45], [-7.26, 4.24, 56.45], [-8.98, 2.44, 55.32], [-6.15, 2.29, 55.31], [-5.82, 4.18, 54.84], [-5.81, 0.54, 54.13], [-7.26, 4.57, 53.7], [-4.37, 3.79, 53.7], [-6.12, 1.97, 52.39], [-9.01, 2.76, 52.4], [-4.07, 2.36, 51.99], [-7.56, 2.37, 51.23], [-4.42, 4.1, 50.78], [-7.21, 4.27, 50.78], [-8.97, 2.45, 49.63], [-6.17, 2.28, 49.62], [-5.82, 4.18, 49.18], [-5.82, 0.54, 48.42], [-7.26, 4.58, 48.02], [-4.37, 3.79, 48.02], [-6.12, 1.97, 46.69], [-9.01, 2.76, 46.69], [-4.07, 2.36, 46.29], [-7.56, 2.37, 45.52], [-4.42, 4.1, 45.08], [-7.21, 4.27, 45.08], [-8.97, 2.45, 43.93], [-6.17, 2.28, 43.92], [-5.82, 4.18, 43.48], [-5.82, 0.54, 42.71], [-7.26, 4.58, 42.31], [-4.37, 3.79, 42.31], [-6.13, 1.97, 41.0], [-9.01, 2.75, 41.0], [-4.07, 2.37, 40.58], [-7.57, 2.36, 39.85], [-4.41, 4.11, 39.4], [-7.21, 4.25, 39.39], [-9.0, 2.44, 38.24], [-6.13, 2.28, 38.23], [-5.82, 4.18, 37.75], [-5.83, 0.52, 37.16], [-7.31, 4.4, 36.63], [-4.31, 4.03, 36.64]], "largest_force_eV_per_A": 0.07}, "notes_on_the_results": {"warnings": ["Over the whole zone, and with spin–orbit coupling, HSE06 leaves Sb₂Te₂Se next to no gap, so it has no band edges to line up."], "why_null": "Values of hse06_gap_eV, bare_ionisation_energy_eV, bare_electron_affinity_eV, valence_offset_eV, conduction_offset_eV and alignment that aren't known to be sound are left out."}, "run_times": ["structure search with the learned potential PET-MAD and D3 (219 atoms): 339 s on 16 vCPUs (Intel Xeon).", "r²SCAN+rVV10 potentials and edges of a bulk crystal in our DFT code, 2 runs (5 to 12 atoms): 5 to 9 s each on 16 vCPUs (AMD EPYC).", "HSE06 band edges of a bulk crystal in our DFT code, 2 runs (5 to 12 atoms): 8 to 10 s each on 16 vCPUs (AMD EPYC).", "r²SCAN+rVV10 relaxation of a slab in our DFT code, 3 runs (75 to 219 atoms): 24 to 1,302 s each on 16 vCPUs (AMD EPYC).", "r²SCAN+rVV10 single point of a slab in our DFT code, 3 runs (75 to 219 atoms): 37 to 552 s each on 16 vCPUs (AMD EPYC).", "HSE06 band edges of Sb₂Te₂Se, at listed points and over the zone, in our DFT code (5 atoms): 17 s on 16 vCPUs (AMD EPYC).", "HSE06 band edges of Sb₂Te₂Se over the zone, without and with spin–orbit coupling, each started from r²SCAN, in our DFT code (5 atoms): 66 s on 16 vCPUs (Intel Xeon).", "HSE06 band edges of InTaO₄, at listed points and over the zone, in our DFT code (12 atoms): 13 s on 16 vCPUs (AMD EPYC)."]}